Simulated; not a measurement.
{"formula": "Sr2Ti7O16", "space_group": "R-3", "property": "phonon spectrum", "method": {"name": "harmonic phonons by finite displacements in r²SCAN", "program": "The DFT code for the forces and phonopy 4.13 for the interpolation, with our own scripts for the force constants and sums", "known_error": "In our tests of r²SCAN on insulators without moments, the highest optical frequency at Γ, without any longitudinal shift, was typically 1.3% from the measured one (91 crystals) and the entropy at 298 K 1.2% (62), with nine in ten within about 6 and 4%, but one soft polar mode was 30% too low."}, "notes": ["The force constants are from frozen waves at 4 distinct wavevectors, on a superlattice that is at least 12 Å across.", "The LO–TO splitting is from Born charges and ε∞ found by perturbation theory with r²SCAN.", "The sums over the modes are given whether or not the crystal survives to each temperature, and leave out anharmonicity and thermal expansion.", "An instability between the calculated wavevectors could be missed, as could a weak one to a uniform strain.", "The Debye temperature is that of a Debye spectrum with the same mean frequency, and can lie far from the usual one, which rests on the sound waves.", "The dispersion's lines are in the reciprocal axes of the conventional cell, and run from Γ up to the wave that doubles the primitive cell. A point with * is interpolated, which is least sure for the lowest branches, and can make a real mode imaginary. At ζ = 0 the longitudinal modes have their shift for that direction.", "Wavevectors q are in the reciprocal axes of the conventional cell.", "The remaining notes are on the crystal's structure and ground state.", "The gap in r²SCAN is typically 20 to 30% too narrow, by our tests."], "values": {"has_imaginary_modes": false, "highest_frequency_cm-1": 799, "optical_frequencies_at_gamma_cm-1": [71, 124, 124, 133, 133, 146, 166, 166, 171, 171, 204, 205, 205, 208, 225, 226, 226, 254, 255, 255, 281, 281, 281, 293, 302, 302, 313, 313, 327, 330, 330, 337, 349, 349, 350, 358, 370, 382, 382, 395, 395, 406, 429, 429, 430, 430, 442, 472, 479, 479, 480, 480, 480, 502, 519, 519, 522, 523, 523, 529, 553, 605, 605, 608, 608, 609, 661, 713, 713, 742, 742, 788], "frequencies_at_zone_boundary_cm-1": {"q = (1/2, 0, 1/2)": [77, 106, 115, 117, 124, 126, 138, 146, 147, 156, 158, 165, 170, 182, 196, 216, 216, 230, 242, 245, 251, 258, 263, 266, 281, 284, 286, 298, 301, 309, 312, 318, 326, 335, 339, 347, 355, 364, 367, 370, 376, 389, 396, 405, 410, 416, 418, 425, 434, 441, 453, 468, 471, 498, 498, 506, 507, 512, 518, 542, 546, 557, 566, 577, 581, 612, 620, 642, 685, 704, 709, 719, 726, 750, 775], "q = (0, 1/2, 1)": [78, 111, 115, 123, 123, 128, 138, 145, 150, 154, 159, 165, 171, 177, 191, 208, 225, 231, 242, 246, 256, 260, 263, 264, 272, 275, 301, 302, 305, 309, 314, 318, 319, 332, 336, 356, 359, 360, 368, 370, 373, 375, 389, 401, 409, 416, 417, 425, 429, 446, 447, 472, 489, 498, 498, 506, 511, 514, 518, 534, 546, 559, 563, 579, 580, 611, 621, 645, 687, 706, 711, 719, 739, 740, 771], "q = (0, 0, 3/2)": [83, 83, 94, 94, 116, 116, 134, 137, 163, 163, 171, 171, 175, 181, 191, 205, 205, 217, 217, 231, 249, 264, 264, 284, 284, 287, 309, 309, 315, 315, 318, 329, 334, 334, 350, 353, 353, 354, 366, 381, 381, 385, 385, 395, 422, 422, 446, 460, 460, 471, 471, 476, 483, 483, 500, 505, 505, 510, 515, 522, 522, 526, 528, 607, 607, 607, 607, 610, 670, 713, 713, 742, 742, 747, 799]}, "dispersion_cm-1": {"(ζ, 0, 0)": {"ζ = 0": [0, 0, 0, 71, 124, 131, 133, 146, 162, 166, 166, 171, 171, 204, 205, 205, 208, 225, 226, 236, 254, 255, 255, 281, 281, 283, 293, 302, 313, 313, 327, 327, 330, 337, 349, 349, 349, 358, 370, 374, 382, 395, 395, 406, 425, 429, 430, 430, 442, 464, 472, 479, 480, 480, 480, 502, 519, 519, 520, 521, 523, 529, 553, 576, 605, 605, 608, 609, 661, 706, 713, 738, 742, 742, 788], "ζ = 3/4*": [78, 85, 107, 116, 123, 127, 130, 142, 150, 154, 160, 169, 181, 189, 191, 206, 214, 223, 236, 241, 254, 258, 263, 265, 279, 287, 292, 294, 302, 311, 317, 328, 333, 339, 340, 348, 354, 359, 363, 366, 381, 389, 399, 400, 411, 417, 428, 433, 452, 455, 466, 475, 482, 485, 497, 506, 510, 517, 521, 528, 532, 541, 546, 584, 590, 608, 614, 628, 688, 708, 716, 730, 733, 748, 781], "ζ = 3/2": [78, 111, 115, 123, 123, 128, 138, 145, 150, 154, 159, 165, 171, 177, 191, 208, 225, 231, 242, 246, 256, 260, 263, 264, 272, 275, 301, 302, 305, 309, 314, 318, 319, 332, 336, 356, 359, 360, 368, 370, 373, 375, 389, 401, 409, 416, 417, 425, 429, 446, 447, 472, 489, 498, 498, 506, 511, 514, 518, 534, 546, 559, 563, 579, 580, 611, 621, 645, 687, 706, 711, 719, 739, 740, 771]}, "(ζ, ζ, 0)": {"ζ = 0": [0, 0, 0, 71, 124, 131, 133, 146, 162, 166, 166, 171, 171, 204, 205, 205, 208, 225, 226, 236, 254, 255, 255, 281, 281, 283, 293, 302, 313, 313, 327, 327, 330, 337, 349, 349, 349, 358, 370, 374, 382, 395, 395, 406, 425, 429, 430, 430, 442, 464, 472, 479, 480, 480, 480, 502, 519, 519, 520, 521, 523, 529, 553, 576, 605, 605, 608, 609, 661, 706, 713, 738, 742, 742, 788], "ζ = 1/3*": [92, 101, 108, 120, 131, 136, 141, 144, 149, 156, 162, 167, 171, 177, 192, 205, 216, 225, 232, 244, 253, 265, 271, 281, 283, 289, 294, 298, 309, 310, 314, 316, 324, 329, 340, 341, 345, 358, 364, 372, 383, 385, 389, 399, 402, 406, 417, 431, 440, 454, 455, 465, 474, 482, 502, 505, 511, 513, 521, 526, 539, 554, 569, 589, 590, 606, 638, 640, 677, 703, 713, 727, 732, 734, 773], "ζ = 1/2": [78, 111, 115, 123, 123, 128, 138, 145, 150, 154, 159, 165, 171, 177, 191, 208, 225, 231, 242, 246, 256, 260, 263, 264, 272, 275, 301, 302, 305, 309, 314, 318, 319, 332, 336, 356, 359, 360, 368, 370, 373, 375, 389, 401, 409, 416, 417, 425, 429, 446, 447, 472, 489, 498, 498, 506, 511, 514, 518, 534, 546, 559, 563, 579, 580, 611, 621, 645, 687, 706, 711, 719, 739, 740, 771]}, "(0, 0, ζ)": {"ζ = 0": [0, 0, 0, 124, 124, 132, 133, 133, 146, 166, 166, 171, 171, 205, 205, 207, 207, 226, 226, 254, 255, 255, 268, 281, 281, 293, 302, 302, 313, 313, 319, 330, 330, 337, 346, 349, 349, 351, 358, 382, 382, 395, 395, 406, 429, 429, 430, 430, 432, 472, 479, 479, 479, 480, 480, 501, 519, 519, 521, 523, 523, 528, 553, 605, 605, 608, 608, 609, 660, 713, 713, 742, 742, 763, 788], "ζ = 3/4*": [49, 49, 89, 116, 116, 125, 125, 136, 146, 165, 165, 170, 170, 193, 201, 201, 217, 223, 223, 248, 252, 260, 260, 285, 285, 287, 307, 307, 315, 315, 318, 326, 326, 333, 346, 351, 353, 353, 369, 372, 372, 398, 400, 400, 421, 421, 442, 445, 445, 473, 477, 477, 482, 482, 488, 501, 511, 511, 522, 524, 524, 528, 542, 606, 606, 608, 608, 610, 665, 713, 713, 742, 742, 754, 795], "ζ = 3/2": [83, 83, 94, 94, 116, 116, 134, 137, 163, 163, 171, 171, 175, 181, 191, 205, 205, 217, 217, 231, 249, 264, 264, 284, 284, 287, 309, 309, 315, 315, 318, 329, 334, 334, 350, 353, 353, 354, 366, 381, 381, 385, 385, 395, 422, 422, 446, 460, 460, 471, 471, 476, 483, 483, 500, 505, 505, 510, 515, 522, 522, 526, 528, 607, 607, 607, 607, 610, 670, 713, 713, 742, 742, 747, 799]}}, "density_of_states": {"bin_width_cm-1": 40, "percent_of_modes": [0, 1, 4, 8, 6, 5, 7, 9, 9, 8, 7, 5, 8, 5, 3, 4, 1, 4, 4, 1]}, "mean_frequency_cm-1": 378, "mean_frequency_by_element_cm-1": {"Sr": 165, "Ti": 290, "O": 443}, "debye_temperature_of_the_mean_frequency_K": 725, "widest_gap_cm-1": 15, "branch_groups": [{"branches": 68, "range_cm-1": [0, 645], "kinetic_energy_percent": {"O": 61, "Ti": 30}}, {"branches": 6, "range_cm-1": [660, 763], "kinetic_energy_percent": {"O": 91}}, {"branches": 1, "range_cm-1": [771, 799], "kinetic_energy_percent": {"O": 92}}], "zero_point_energy_meV_per_atom": 70.3, "vibrational_free_energy_meV_per_atom": {"50 K": 70, "100 K": 69, "200 K": 62, "298 K": 48, "600 K": -30, "1000 K": -189}, "vibrational_entropy_J_per_K_mol_atoms": {"50 K": 0.7, "100 K": 3.3, "200 K": 10.4, "298 K": 17.0, "600 K": 31.8, "1000 K": 43.9}, "isochoric_heat_capacity_J_per_K_mol_atoms": {"50 K": 1.8, "100 K": 6.4, "200 K": 14.4, "298 K": 18.7, "600 K": 23.0, "1000 K": 24.2}, "isochoric_specific_heat_at_298_K_J_per_g_K": 0.609, "mean_on_site_force_constant_N_per_m": {"Sr": 162, "Ti": 302, "O": 211}, "rms_displacement_along_one_axis_at_298_K_Å": {"Sr": 0.067, "Ti": 0.07, "O": 0.073}, "rms_displacement_along_one_axis_at_0_K_Å": {"Sr": 0.036, "Ti": 0.041, "O": 0.054}, "rms_displacement_by_axis_at_298_K_Å": {"Sr": {"c": 0.064, "perpendicular to c": 0.068}, "Ti": {"c": 0.069, "perpendicular to c": 0.07}, "O": {"c": 0.07, "perpendicular to c": 0.074}}}, "structure": {"cell": {"a": 6.094, "c": 25.025}, "sites": [["Sr", "6c", 0, 0, 0.3333], ["Ti", "3a", 0, 0, 0], ["Ti", "18f", 0.0007, 0.3731, 0.8831], ["O", "6c", 0, 0, 0.2323], ["O", "6c", 0, 0, 0.4322], ["O", "18f", 0.0059, 0.2699, 0.9551], ["O", "18f", 0.0171, 0.2837, 0.1373]], "relaxed_in": "r²SCAN", "starting_structure": "a guess, made by putting other elements into a known structure and scaling its cell"}, "ground_state": {"method": "r²SCAN", "program": "dft", "energy_above_hull_meV_per_atom": 69, "magnetic_order": "none"}, "notes_on_the_results": {"notes": ["The optical frequencies at Γ are without the shift of the longitudinal modes, which takes none above the highest.", "The zone's boundary is listed only where a wave doubles the cell. The softest mode there has 78% of its kinetic energy on Ti and 15% on O. Ti moves furthest."]}, "run_times": {"this_property": ["r²SCAN single point, 118 runs: from 9 s (25 atoms, 128 k-points) to 2.2 min (50 atoms, 64 k-points) on 16 vCPUs (AMD EPYC), summing to 2.4 h.", "r²SCAN DFPT permittivity and Born charges with their ground state (25 atoms, 49 k-points, further k-points of its own for the field's response): 17 s on 16 vCPUs (AMD EPYC).", "phonopy, phonon spectrum and thermal properties from given force constants (25 atoms): 16 s on 4 vCPUs (AMD EPYC).", "phonopy, phonon density of states from given force constants (25 atoms): 7 s on 4 vCPUs (AMD EPYC).", "phonopy, phonon dispersion from given force constants (25 atoms): 2 s on 4 vCPUs (AMD EPYC).", "Together these used 38 vCPU-hours."]}}